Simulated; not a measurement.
{"formula": "ScCm2TaO7", "space_group": "Imma", "property": "Bader charges", "method": {"name": "r²SCAN, with Bader's analysis of the density", "program": "our DFT code", "known_error": "In our tests on over 100 crystals, our DFT code's and VASP's mean charges of an element differed by 0.01 e in the median, and by about 0.3 e at most, in perchlorates, where our DFT code's match a calculation with all the electrons."}, "notes": ["A Bader charge is not an oxidation state: in a salt it's usually smaller, and in an alloy it also counts how the atoms share the space.", "Our own script averages the atoms' charges, and gives any maximum of the density on a bond between two like atoms of a non-metal or metalloid to those atoms.", "The values leave out spin–orbit coupling.", "The remaining notes are on the crystal's structure and ground state.", "Nearly all the compounds of Cm from which the hull is built are copies of like elements' compounds, so a missing competing phase is likelier than usual.", "In a wide-gap oxide of Ti, V, Nb, Ta, Mo or W, the gap in r²SCAN is typically 0 to 15% below the measured edge of absorption, by our tests.", "With spin–orbit coupling a gap in r²SCAN is usually too narrow, so it needn't be nearer the real one than the gap without.", "r²SCAN can choose the wrong magnetic order, or give one to a crystal that really has none."], "values": {"mean_charges_e": {"Sc": 2.13, "Cm": 2.15, "Ta": 3.05, "O": -1.35}, "mean_basin_volumes_Å3": {"Sc": 8.5, "Cm": 17.0, "Ta": 8.9, "O": 13.5}}, "structure": {"cell": {"a": 7.402, "b": 7.503, "c": 10.527}, "sites": [["Sc", "4c", 0.25, 0.25, 0.25], ["Cm", "4a", 0, 0, 0], ["Cm", "4d", 0.25, 0.25, 0.75], ["Ta", "4b", 0, 0, 0.5], ["O", "4e", 0, 0.25, 0.1554], ["O", "4e", 0, 0.25, 0.5646], ["O", "4e", 0, 0.25, 0.8717], ["O", "16j", 0.1967, 0.034, 0.3752]], "relaxed_in": "r²SCAN", "starting_structure": "a guess, made by putting other elements into another crystal's structure, with its cell estimated from like compounds, by learned potentials and a fit to DFT's volumes"}, "ground_state": {"method": "r²SCAN", "program": "our DFT code", "energy_above_hull_meV_per_atom": 11, "magnetic_order": "antiferromagnetic"}, "run_times": {"this_property": ["Our DFT code, r²SCAN single point with Bader charges (22 atoms, 5×5×5 k-mesh, spin-polarised): 83 s on 16 vCPUs (Intel Xeon)."]}}